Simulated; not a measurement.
{"series": "One layer of BN on one polar layer", "what_changes": "the polar layer, and with it that layer's strain", "about": "These values are gathered from the members' own records, and the series may have further members that aren't given here. A pair of members is compared in the methods that have both. The methods disagree on it if two put it in opposite orders, each by more than any stated margin, and it's otherwise too close to tell if one is within that margin. Signs are counted likewise. A percentage is null where the mean size is within the margin. Agreement between methods doesn't show that they're right.", "quantities": [{"quantity": "the change in energy as the polar layer's dipole turns towards the semiconductor, in meV/Å²", "methods_and_checks": ["Plane-wave PAW DFT in VASP, for free-standing layers with static nuclei, each in its method's own structure. Any values in HSE06 or the RPA are instead single points on the r²SCAN+rVV10 structures. Each layer's type of structure is assumed, and it may never have been made in that form. These junctions weren't checked against measurements."], "members": [{"member": "CuBiP₂Se₆, strained by +0.77%", "note": "Its own record lists a doubt.", "r²SCAN+rVV10": -0.8, "rev-vdW-DF2": -0.69, "optB86b-vdW": -0.74, "HSE06-D3(BJ)": -1.6}, {"member": "CuInP₂Se₆, strained by +3.01%", "note": "Its own record lists a doubt.", "r²SCAN+rVV10": -1.08, "rev-vdW-DF2": -0.89, "optB86b-vdW": -0.96, "HSE06-D3(BJ)": -2.02}, {"member": "α-In₂Se₃-type Al₂Se₃, strained by +1.8%", "r²SCAN+rVV10": 0.35, "rev-vdW-DF2": 0.34, "optB86b-vdW": 0.28}, {"member": "α-In₂Se₃-type Ga₂Se₃, strained by +1.04%", "r²SCAN+rVV10": 0.47, "rev-vdW-DF2": 0.49, "optB86b-vdW": 0.42}, {"member": "α-In₂Se₃-type In₂Te₃, strained by +0.05%", "r²SCAN+rVV10": 0.4, "rev-vdW-DF2": 0.36, "optB86b-vdW": 0.31, "HSE06-D3(BJ)": 0.34}], "agreement": {"margin": 0.05, "all methods": {"on_each_member's_sign": {"agree": 5, "disagree": 0}, "on_each_pair's_order": {"agree": 9, "disagree": 0, "too_close_to_tell": 1}}, "rev-vdW-DF2 against r²SCAN+rVV10": {"on_each_member's_sign": {"agree": 5, "disagree": 0}, "on_each_pair's_order": {"agree": 9, "disagree": 0, "too_close_to_tell": 1}, "mean_difference": 0.054, "mean_absolute_difference_as_percent_of_the_mean_size": 11.9, "mean_absolute_difference_in_changes_between_members_as_percent_of_their_mean_size": 13.5}, "optB86b-vdW against r²SCAN+rVV10": {"on_each_member's_sign": {"agree": 5, "disagree": 0}, "on_each_pair's_order": {"agree": 9, "disagree": 0, "too_close_to_tell": 1}, "mean_difference": -0.006, "mean_absolute_difference_as_percent_of_the_mean_size": 12.6, "mean_absolute_difference_in_changes_between_members_as_percent_of_their_mean_size": 12.8}, "HSE06-D3(BJ) against r²SCAN+rVV10": {"on_each_member's_sign": {"agree": 3, "disagree": 0}, "on_each_pair's_order": {"agree": 3, "disagree": 0}, "mean_difference": -0.6, "mean_absolute_difference_as_percent_of_the_mean_size": 78.9, "mean_absolute_difference_in_changes_between_members_as_percent_of_their_mean_size": 59.5}}}, {"quantity": "the change in the potential's step as the polar layer's dipole turns towards the semiconductor, in V", "methods_and_checks": ["Plane-wave PAW DFT in VASP, for free-standing layers with static nuclei, each in its method's own structure. Any values in HSE06 or the RPA are instead single points on the r²SCAN+rVV10 structures. Each layer's type of structure is assumed, and it may never have been made in that form. These junctions weren't checked against measurements."], "members": [{"member": "CuBiP₂Se₆, strained by +0.77%", "note": "Its own record lists a doubt.", "r²SCAN+rVV10": 0.583, "rev-vdW-DF2": 0.606, "optB86b-vdW": 0.605, "HSE06-D3(BJ)": 0.575}, {"member": "CuInP₂Se₆, strained by +3.01%", "note": "Its own record lists a doubt.", "r²SCAN+rVV10": 0.767, "rev-vdW-DF2": 0.637, "optB86b-vdW": 0.64, "HSE06-D3(BJ)": 0.766}, {"member": "α-In₂Se₃-type Al₂Se₃, strained by +1.8%", "r²SCAN+rVV10": 3.752, "rev-vdW-DF2": 3.358, "optB86b-vdW": 3.377, "HSE06-D3(BJ)": 3.772}, {"member": "α-In₂Se₃-type Ga₂Se₃, strained by +1.04%", "r²SCAN+rVV10": 2.458, "rev-vdW-DF2": 2.107, "optB86b-vdW": 2.129, "HSE06-D3(BJ)": 2.557}, {"member": "α-In₂Se₃-type In₂Te₃, strained by +0.05%", "r²SCAN+rVV10": 1.972, "rev-vdW-DF2": 1.641, "optB86b-vdW": 1.651, "HSE06-D3(BJ)": 2.038}], "agreement": {"margin": 0.01, "all methods": {"on_each_member's_sign": {"agree": 5, "disagree": 0}, "on_each_pair's_order": {"agree": 10, "disagree": 0}}, "rev-vdW-DF2 against r²SCAN+rVV10": {"on_each_member's_sign": {"agree": 5, "disagree": 0}, "on_each_pair's_order": {"agree": 10, "disagree": 0}, "mean_difference": -0.237, "mean_absolute_difference_as_percent_of_the_mean_size": 12.9, "mean_absolute_difference_in_changes_between_members_as_percent_of_their_mean_size": 13.1}, "optB86b-vdW against r²SCAN+rVV10": {"on_each_member's_sign": {"agree": 5, "disagree": 0}, "on_each_pair's_order": {"agree": 10, "disagree": 0}, "mean_difference": -0.226, "mean_absolute_difference_as_percent_of_the_mean_size": 12.3, "mean_absolute_difference_in_changes_between_members_as_percent_of_their_mean_size": 12.4}, "HSE06-D3(BJ) against r²SCAN+rVV10": {"on_each_member's_sign": {"agree": 5, "disagree": 0}, "on_each_pair's_order": {"agree": 10, "disagree": 0}, "mean_difference": 0.0352, "mean_absolute_difference_as_percent_of_the_mean_size": 2.0, "mean_absolute_difference_in_changes_between_members_as_percent_of_their_mean_size": 3.5}}}, {"quantity": "the rise of the mean electrostatic potential at the semiconductor's atoms against the polar layer's as the polar layer's dipole turns towards the semiconductor, in V", "methods_and_checks": ["Plane-wave PAW DFT in VASP, for free-standing layers with static nuclei, each in its method's own structure. Any values in HSE06 or the RPA are instead single points on the r²SCAN+rVV10 structures. Each layer's type of structure is assumed, and it may never have been made in that form. These junctions weren't checked against measurements."], "members": [{"member": "CuBiP₂Se₆, strained by +0.77%", "note": "Its own record lists a doubt.", "r²SCAN+rVV10": 0.3, "rev-vdW-DF2": 0.312, "optB86b-vdW": 0.31, "HSE06": 0.294}, {"member": "CuInP₂Se₆, strained by +3.01%", "note": "Its own record lists a doubt.", "r²SCAN+rVV10": 0.396, "rev-vdW-DF2": 0.326, "rev-vdW-DF2 with spin–orbit coupling": 0.325, "optB86b-vdW": 0.328, "HSE06": 0.392}, {"member": "α-In₂Se₃-type Al₂Se₃, strained by +1.8%", "r²SCAN+rVV10": 1.863, "rev-vdW-DF2": 1.663, "rev-vdW-DF2 with spin–orbit coupling": 1.659, "optB86b-vdW": 1.673, "HSE06": 1.878}, {"member": "α-In₂Se₃-type Ga₂Se₃, strained by +1.04%", "r²SCAN+rVV10": 1.204, "rev-vdW-DF2": 1.02, "rev-vdW-DF2 with spin–orbit coupling": 1.016, "optB86b-vdW": 1.033, "HSE06": 1.262}, {"member": "α-In₂Se₃-type In₂Te₃, strained by +0.05%", "r²SCAN+rVV10": 0.968, "rev-vdW-DF2": 0.797, "rev-vdW-DF2 with spin–orbit coupling": 0.766, "optB86b-vdW": 0.802, "HSE06": 1.006}], "agreement": {"margin": 0.01, "all methods": {"on_each_member's_sign": {"agree": 5, "disagree": 0}, "on_each_pair's_order": {"agree": 10, "disagree": 0}}, "rev-vdW-DF2 against r²SCAN+rVV10": {"on_each_member's_sign": {"agree": 5, "disagree": 0}, "on_each_pair's_order": {"agree": 10, "disagree": 0}, "mean_difference": -0.123, "mean_absolute_difference_as_percent_of_the_mean_size": 13.5, "mean_absolute_difference_in_changes_between_members_as_percent_of_their_mean_size": 13.7}, "optB86b-vdW against r²SCAN+rVV10": {"on_each_member's_sign": {"agree": 5, "disagree": 0}, "on_each_pair's_order": {"agree": 10, "disagree": 0}, "mean_difference": -0.117, "mean_absolute_difference_as_percent_of_the_mean_size": 12.8, "mean_absolute_difference_in_changes_between_members_as_percent_of_their_mean_size": 12.8}, "HSE06 against r²SCAN+rVV10": {"on_each_member's_sign": {"agree": 5, "disagree": 0}, "on_each_pair's_order": {"agree": 10, "disagree": 0}, "mean_difference": 0.0202, "mean_absolute_difference_as_percent_of_the_mean_size": 2.6, "mean_absolute_difference_in_changes_between_members_as_percent_of_their_mean_size": 4.3}, "rev-vdW-DF2 with spin–orbit coupling against r²SCAN+rVV10": {"on_each_member's_sign": {"agree": 4, "disagree": 0}, "on_each_pair's_order": {"agree": 6, "disagree": 0}, "mean_difference": -0.166, "mean_absolute_difference_as_percent_of_the_mean_size": 15.0, "mean_absolute_difference_in_changes_between_members_as_percent_of_their_mean_size": 8.9}}}, {"quantity": "the rise of the semiconductor's valence edge against the polar layer's as the polar layer's dipole turns towards the semiconductor, in eV", "methods_and_checks": ["Plane-wave PAW DFT in VASP, for free-standing layers with static nuclei, each in its method's own structure. Any values in HSE06 or the RPA are instead single points on the r²SCAN+rVV10 structures. Each layer's type of structure is assumed, and it may never have been made in that form. These junctions weren't checked against measurements."], "members": [{"member": "CuBiP₂Se₆, strained by +0.77%", "note": "Its own record lists a doubt.", "r²SCAN+rVV10": -0.269, "rev-vdW-DF2": -0.281, "optB86b-vdW": -0.273, "HSE06": -0.28}, {"member": "CuInP₂Se₆, strained by +3.01%", "note": "Its own record lists a doubt.", "r²SCAN+rVV10": -0.354, "rev-vdW-DF2": -0.281, "rev-vdW-DF2 with spin–orbit coupling": -0.278, "optB86b-vdW": -0.279, "HSE06": -0.36}, {"member": "α-In₂Se₃-type Al₂Se₃, strained by +1.8%", "rev-vdW-DF2": -1.672, "rev-vdW-DF2 with spin–orbit coupling": -1.674, "optB86b-vdW": -1.683, "HSE06": -1.892}, {"member": "α-In₂Se₃-type Ga₂Se₃, strained by +1.04%", "rev-vdW-DF2 with spin–orbit coupling": -1.051, "HSE06": -1.301}, {"member": "α-In₂Se₃-type In₂Te₃, strained by +0.05%", "rev-vdW-DF2": -0.803, "optB86b-vdW": -0.81, "HSE06": -1.012}], "agreement": {"margin": 0.02, "all methods": {"on_each_member's_sign": {"agree": 5, "disagree": 0}, "on_each_pair's_order": {"agree": 7, "disagree": 0, "too_close_to_tell": 1}}, "rev-vdW-DF2 against HSE06": {"on_each_member's_sign": {"agree": 4, "disagree": 0}, "on_each_pair's_order": {"agree": 5, "disagree": 0, "too_close_to_tell": 1}, "mean_difference": 0.127, "mean_absolute_difference_as_percent_of_the_mean_size": 14.4, "mean_absolute_difference_in_changes_between_members_as_percent_of_their_mean_size": 14.4}, "optB86b-vdW against HSE06": {"on_each_member's_sign": {"agree": 4, "disagree": 0}, "on_each_pair's_order": {"agree": 5, "disagree": 0, "too_close_to_tell": 1}, "mean_difference": 0.125, "mean_absolute_difference_as_percent_of_the_mean_size": 14.1, "mean_absolute_difference_in_changes_between_members_as_percent_of_their_mean_size": 13.2}, "rev-vdW-DF2 with spin–orbit coupling against HSE06": {"on_each_member's_sign": {"agree": 3, "disagree": 0}, "on_each_pair's_order": {"agree": 3, "disagree": 0}, "mean_difference": 0.183, "mean_absolute_difference_as_percent_of_the_mean_size": 15.5, "mean_absolute_difference_in_changes_between_members_as_percent_of_their_mean_size": 11.0}, "r²SCAN+rVV10 against HSE06": {"on_each_member's_sign": {"agree": 2, "disagree": 0}, "on_each_pair's_order": {"agree": 1, "disagree": 0}, "mean_difference": 0.0085, "mean_absolute_difference_as_percent_of_the_mean_size": 2.7, "mean_absolute_difference_in_changes_between_members_as_percent_of_their_mean_size": 6.3}}}, {"quantity": "the rise of the semiconductor's conduction edge against the polar layer's as the polar layer's dipole turns towards the semiconductor, in eV", "methods_and_checks": ["Plane-wave PAW DFT in VASP, for free-standing layers with static nuclei, each in its method's own structure. Any values in HSE06 or the RPA are instead single points on the r²SCAN+rVV10 structures. Each layer's type of structure is assumed, and it may never have been made in that form. These junctions weren't checked against measurements."], "members": [{"member": "CuBiP₂Se₆, strained by +0.77%", "note": "Its own record lists a doubt.", "rev-vdW-DF2": -0.359, "optB86b-vdW": -0.354, "HSE06": -0.384}, {"member": "CuInP₂Se₆, strained by +3.01%", "note": "Its own record lists a doubt.", "HSE06": -0.457}, {"member": "α-In₂Se₃-type In₂Te₃, strained by +0.05%", "rev-vdW-DF2": -0.796}]}, {"quantity": "the gap with the dipole towards the semiconductor, in eV", "methods_and_checks": ["Plane-wave PAW DFT in VASP, for free-standing layers with static nuclei, each in its method's own structure. Any values in HSE06 or the RPA are instead single points on the r²SCAN+rVV10 structures. Each layer's type of structure is assumed, and it may never have been made in that form. These junctions weren't checked against measurements."], "members": [{"member": "CuBiP₂Se₆, strained by +0.77%", "note": "Its own record lists a doubt.", "r²SCAN+rVV10": 1.647, "rev-vdW-DF2": 1.163, "optB86b-vdW": 1.179, "HSE06": 2.195}, {"member": "CuInP₂Se₆, strained by +3.01%", "note": "Its own record lists a doubt.", "r²SCAN+rVV10": 1.166, "rev-vdW-DF2": 0.766, "rev-vdW-DF2 with spin–orbit coupling": 0.721, "optB86b-vdW": 0.778, "HSE06": 1.767}, {"member": "α-In₂Se₃-type Al₂Se₃, strained by +1.8%", "r²SCAN+rVV10": 2.089, "rev-vdW-DF2": 1.613, "rev-vdW-DF2 with spin–orbit coupling": 1.588, "optB86b-vdW": 1.639, "HSE06": 2.47}, {"member": "α-In₂Se₃-type Ga₂Se₃, strained by +1.04%", "r²SCAN+rVV10": 1.373, "rev-vdW-DF2": 0.877, "rev-vdW-DF2 with spin–orbit coupling": 0.872, "optB86b-vdW": 0.909, "HSE06": 1.794}, {"member": "α-In₂Se₃-type In₂Te₃, strained by +0.05%", "r²SCAN+rVV10": 1.008, "rev-vdW-DF2": 0.61, "rev-vdW-DF2 with spin–orbit coupling": 0.51, "optB86b-vdW": 0.638, "HSE06": 1.304}], "agreement": {"margin": 0.02, "all methods": {"on_each_member's_sign": {"agree": 5, "disagree": 0}, "on_each_pair's_order": {"agree": 10, "disagree": 0}}, "rev-vdW-DF2 against r²SCAN+rVV10": {"on_each_member's_sign": {"agree": 5, "disagree": 0}, "on_each_pair's_order": {"agree": 10, "disagree": 0}, "mean_difference": -0.451, "mean_absolute_difference_as_percent_of_the_mean_size": 30.9, "mean_absolute_difference_in_changes_between_members_as_percent_of_their_mean_size": 10.6}, "optB86b-vdW against r²SCAN+rVV10": {"on_each_member's_sign": {"agree": 5, "disagree": 0}, "on_each_pair's_order": {"agree": 10, "disagree": 0}, "mean_difference": -0.428, "mean_absolute_difference_as_percent_of_the_mean_size": 29.4, "mean_absolute_difference_in_changes_between_members_as_percent_of_their_mean_size": 10.3}, "HSE06 against r²SCAN+rVV10": {"on_each_member's_sign": {"agree": 5, "disagree": 0}, "on_each_pair's_order": {"agree": 10, "disagree": 0}, "mean_difference": 0.449, "mean_absolute_difference_as_percent_of_the_mean_size": 30.9, "mean_absolute_difference_in_changes_between_members_as_percent_of_their_mean_size": 29.4}, "rev-vdW-DF2 with spin–orbit coupling against r²SCAN+rVV10": {"on_each_member's_sign": {"agree": 4, "disagree": 0}, "on_each_pair's_order": {"agree": 6, "disagree": 0}, "mean_difference": -0.486, "mean_absolute_difference_as_percent_of_the_mean_size": 34.5, "mean_absolute_difference_in_changes_between_members_as_percent_of_their_mean_size": 5.0}}}, {"quantity": "the gap with the dipole away from the semiconductor, in eV", "methods_and_checks": ["Plane-wave PAW DFT in VASP, for free-standing layers with static nuclei, each in its method's own structure. Any values in HSE06 or the RPA are instead single points on the r²SCAN+rVV10 structures. Each layer's type of structure is assumed, and it may never have been made in that form. These junctions weren't checked against measurements."], "members": [{"member": "CuBiP₂Se₆, strained by +0.77%", "note": "Its own record lists a doubt.", "r²SCAN+rVV10": 1.639, "rev-vdW-DF2": 1.148, "optB86b-vdW": 1.163, "HSE06": 2.192}, {"member": "CuInP₂Se₆, strained by +3.01%", "note": "Its own record lists a doubt.", "r²SCAN+rVV10": 1.141, "rev-vdW-DF2": 0.736, "rev-vdW-DF2 with spin–orbit coupling": 0.693, "optB86b-vdW": 0.748, "HSE06": 1.752}, {"member": "α-In₂Se₃-type Al₂Se₃, strained by +1.8%", "r²SCAN+rVV10": 1.306, "rev-vdW-DF2": 1.035, "rev-vdW-DF2 with spin–orbit coupling": 1.042, "optB86b-vdW": 1.058, "HSE06": 1.967}, {"member": "α-In₂Se₃-type Ga₂Se₃, strained by +1.04%", "r²SCAN+rVV10": 1.171, "rev-vdW-DF2": 0.862, "rev-vdW-DF2 with spin–orbit coupling": 0.87, "optB86b-vdW": 0.883, "HSE06": 1.8}, {"member": "α-In₂Se₃-type In₂Te₃, strained by +0.05%", "r²SCAN+rVV10": 0.996, "rev-vdW-DF2": 0.613, "rev-vdW-DF2 with spin–orbit coupling": 0.514, "optB86b-vdW": 0.642, "HSE06": 1.304}], "agreement": {"margin": 0.02, "all methods": {"on_each_member's_sign": {"agree": 5, "disagree": 0}, "on_each_pair's_order": {"agree": 10, "disagree": 0}}, "rev-vdW-DF2 against r²SCAN+rVV10": {"on_each_member's_sign": {"agree": 5, "disagree": 0}, "on_each_pair's_order": {"agree": 10, "disagree": 0}, "mean_difference": -0.372, "mean_absolute_difference_as_percent_of_the_mean_size": 29.7, "mean_absolute_difference_in_changes_between_members_as_percent_of_their_mean_size": 36.9}, "optB86b-vdW against r²SCAN+rVV10": {"on_each_member's_sign": {"agree": 5, "disagree": 0}, "on_each_pair's_order": {"agree": 10, "disagree": 0}, "mean_difference": -0.352, "mean_absolute_difference_as_percent_of_the_mean_size": 28.1, "mean_absolute_difference_in_changes_between_members_as_percent_of_their_mean_size": 38.7}, "HSE06 against r²SCAN+rVV10": {"on_each_member's_sign": {"agree": 5, "disagree": 0}, "on_each_pair's_order": {"agree": 10, "disagree": 0}, "mean_difference": 0.552, "mean_absolute_difference_as_percent_of_the_mean_size": 44.2, "mean_absolute_difference_in_changes_between_members_as_percent_of_their_mean_size": 53.9}, "rev-vdW-DF2 with spin–orbit coupling against r²SCAN+rVV10": {"on_each_member's_sign": {"agree": 4, "disagree": 0}, "on_each_pair's_order": {"agree": 6, "disagree": 0}, "mean_difference": -0.374, "mean_absolute_difference_as_percent_of_the_mean_size": 32.4, "mean_absolute_difference_in_changes_between_members_as_percent_of_their_mean_size": 83.4}}}]}